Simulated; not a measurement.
{"material": "Im-3m Nb(110) on F-43m CdS(110)", "family": "metals on semiconductors and insulators", "design": {"substrate": "CdS F-43m", "film": "Nb", "fit": 1}, "method": "One abrupt interface between two stoichiometric slabs in vacuum, at 0 K, with the film strained to the substrate. Indices are on the axes of each space group's standard setting. Each crystal was relaxed beforehand in r²SCAN+rVV10 in VASP. The learned potential PET-MAD ranked its faces and endings, and with D3 chose the arrangement, and but for magnetic metals and some other magnets set the film's thinning and inner displacements and each slab's far face, which DFT holds as they are. r²SCAN+rVV10 in our DFT code (PAW, 480 eV, dipole correction) relaxed up to 6 Å on each side of the interface, and the same atoms of each slab alone, for up to three pairs of endings. The values are those of the pair with the highest work of separation less the cost of its two cuts, which is the potential's less what the bare slabs gain in DFT. Band edges are those of the unstrained bulk crystals in HSE06, plus any spin–orbit shift from r²SCAN in VASP, lined up by the atoms' potentials in each slab's middle, and followed to the interface along any field there.", "check_against_measurements": {"summary": "The barriers were compared with published measurements on 249 pairs, whatever face was measured and with a pair's two barriers related by its measured gap, and were 0.45 eV off for electrons and 0.53 for holes (root mean square), with the largest misses on wide gaps. Their differences between two substrates under one metal beat predicting none, though for electrons only narrowly without the gaps of over 5 eV, but those between two metals on one substrate didn't: they were 0.44 eV off against 0.38, though 70% of those measured at 0.2 eV or more had the right sign. The works were compared with those of 62 pairs, mostly from liquid drops on ceramics or glass and then raised by 28% (the median by which the solid metals' calculated surface energies exceed their liquids' measured surface tensions), and were 0.76 J/m² too high on average, most of all on nitrides, SiC and diamond, and their differences were worse than predicting none (1.04 against 0.54 J/m²). The dipole is unchecked. Where two metals' barriers were calculated to differ by 0.65 eV or more, the measured difference was typically a third of that, so a ranking of metals is the calculation's, and may not hold in real contacts. The 25 electron barriers that were calculated at 0.6 eV or less, with 1.5 eV or more for holes, were 0.5 eV too low on average. About a fifth of the library was added after this comparison: most of its magnets, ordered alloys and semimetals, every crystal of over 24 atoms, and those with Pr, Nd or a noble gas. Eleven electron barriers with those metals, seven of them Cr's, were then 0.77 eV off, or 0.43 without Cr on BN, which was 2.2 eV too low. Three more were stopped unfinished.", "properties": {"electron barrier": {"bar": "missed, with an error in a change of substrate of 0.63 eV, against a bar of 0.40 and 1.31 for predicting no change", "least_change_taken_as_resolved": "0.65 eV"}, "hole barrier": {"bar": "missed, with an error in a change of substrate of 0.80 eV, against a bar of 0.40 and 1.71 for predicting no change", "least_change_taken_as_resolved": "0.8 eV"}}, "failed": {"a barrier's change between two metals on one substrate": "an error of 0.44 eV, against a bar of 0.40 and 0.38 for predicting no change", "work of separation": "an error in a change of 1.04 J/m², against a bar of 0.45 and 0.54 for predicting no change"}}, "warnings": ["Nothing tests whether the two crystals would react, or whether this interface could be grown. Other faces, endings or oxygen contents can give very different values."], "caution": "Some of these results are doubtful; see the notes after them.", "substrate": {"formula": "CdS", "space_group": "F-43m", "lattice_lengths_A": [5.862, 5.862, 5.862], "face": "(110)", "cells_in_the_ending": 1, "outer_planes_before_relaxing": "CdS, CdS at 2.1 Å", "hse06_gap_eV": 2.11, "r2scan_rvv10_gap_without_spin_orbit_coupling_eV": 1.5, "spin_orbit_coupling_included": true, "bare_ionisation_energy_eV": 6.69, "bare_electron_affinity_eV": 4.58}, "film": {"formula": "Nb", "space_group": "Im-3m", "lattice_lengths_A": [3.294, 3.294, 3.294], "face": "(110)", "cells_in_the_ending": 1, "outer_planes_before_relaxing": "Nb, Nb at 2.3 Å", "note": "The lattice lengths are the unstrained crystal's, and the bare levels the strained film's.", "bare_work_function_eV": 4.6}, "fit": "6 cells of Nb(110) on 2 of CdS(110), with [1-1-1] along [001], in 48.6 Å² and 74 atoms; the film is strained by +2.7% and +2.7% in the plane and −4.1% along its normal", "values": {"electron_barrier_eV": -0.16, "hole_barrier_eV": 2.27, "work_of_separation_J_per_m2": 2.39, "shortest_distance_across_A": 2.52, "interface_dipole_eV": 0.18}, "standard_errors": {"electron_barrier_eV": 0.2, "hole_barrier_eV": 0.2, "interface_dipole_eV": 0.2}, "definitions": {"electron_barrier_eV": "The substrate's conduction edge less the Fermi level.", "hole_barrier_eV": "The Fermi level less the substrate's valence edge.", "work_of_separation_J_per_m2": "The energy to part the interface into two relaxed slabs, with the film still strained.", "shortest_distance_across_A": "The shortest distance between an atom of the substrate and one of the film.", "interface_dipole_eV": "How far joining raises the film's levels against the substrate's, from where a common vacuum level puts them.", "standard_errors": "Rough allowances for tied endings, a field in a slab, charge in r²SCAN's bands or a semimetal's gap on the k-mesh. They aren't statistical, and leave out the method's own error."}, "search": ["the learned potential PET-MAD, with D3's dispersion, relaxed 32 placings, and has a work of separation of 2.41 J/m² for this one", "CdS ends, before relaxing and in one cell of its face, in CdS, CdS at 2.1 Å"], "other_endings": [], "bonding": "shortest distance across 2.52 Å (Nb–S, the film's atom first); contacts within 1.17 times their covalent radii and 0.7 Å of both atoms' shortest: Nb–S 12.3 per nm² at 2.52–2.56 Å, Nb–Cd 12.3 per nm² at 2.78–3.24 Å", "structure": {"cell_A": [[0.0, 5.862, 0.0], [-8.29, 0.0, 0.0], [0.0, 0.0, 46.08]], "symbols": "Cd S Cd S Cd S Cd S Cd S Cd S Cd S Cd S Cd S Cd S Cd S Cd S Cd S Cd S Cd S Cd S Cd S Cd S Cd S Cd S Cd S Cd S Nb Nb Nb Nb Nb Nb Nb Nb Nb Nb Nb Nb Nb Nb Nb Nb Nb Nb Nb Nb Nb Nb Nb Nb Nb Nb Nb Nb Nb Nb", "substrate_atoms": 44, "positions_from_the_learned_potential_A": [[-4.14, 0.44, 7.71], [-2.06, 1.59, 7.06], [-2.07, 2.96, 9.15], [-4.14, 4.42, 9.32], [-4.14, 0.05, 11.39], [-2.07, 1.51, 11.29], [-2.07, 2.93, 13.4], [-4.15, 4.4, 13.4], [-4.15, 0.0, 15.47], [-2.07, 1.47, 15.47], [-2.07, 2.93, 17.54], [-4.15, 4.4, 17.54], [-4.15, 0.0, 19.62], [-2.07, 1.47, 19.62], [-2.07, 2.93, 21.69], [-4.15, 4.4, 21.69], [-4.19, 0.01, 23.69], [-2.09, 1.43, 23.77], [-2.21, 3.01, 25.67], [-4.21, 4.56, 25.86], [-3.11, 5.53, 27.9], [-2.51, 2.46, 28.27], [-8.28, 0.44, 7.71], [-6.21, 1.59, 7.06], [-6.21, 2.96, 9.15], [-8.28, 4.42, 9.32], [-8.29, 0.05, 11.39], [-6.21, 1.51, 11.29], [-6.22, 2.93, 13.4], [0.0, 4.4, 13.4], [0.0, 0.0, 15.47], [-6.22, 1.47, 15.47], [-6.22, 2.93, 17.54], [0.0, 4.4, 17.54], [0.0, 0.0, 19.62], [-6.22, 1.47, 19.62], [-6.22, 2.93, 21.69], [0.0, 4.4, 21.69], [-8.24, 0.08, 23.67], [-6.19, 1.54, 23.84], [-6.15, 2.9, 25.97], [-8.28, 4.24, 25.56], [-0.08, 5.1, 27.85], [-6.18, 1.72, 28.28], [-4.36, 2.07, 39.02], [-5.74, 1.1, 36.88], [-4.35, 2.08, 34.61], [-5.74, 1.13, 32.36], [-4.34, 2.07, 29.98], [-7.12, 3.05, 39.02], [-0.21, 2.08, 36.88], [-7.12, 3.06, 34.61], [-0.2, 2.09, 32.35], [-7.11, 3.17, 30.14], [-1.59, 4.03, 39.02], [-2.97, 3.05, 36.88], [-1.59, 4.03, 34.61], [-2.95, 3.04, 32.33], [-1.6, 3.96, 30.08], [-4.36, 5.0, 39.02], [-5.74, 4.03, 36.88], [-4.35, 5.01, 34.61], [-5.75, 4.03, 32.39], [-4.43, 4.99, 30.39], [-7.12, 0.12, 39.02], [-0.21, 5.01, 36.88], [-7.12, 0.12, 34.61], [-0.22, 5.01, 32.37], [-7.07, 0.22, 30.13], [-1.59, 1.1, 39.02], [-2.97, 0.12, 36.88], [-1.59, 1.1, 34.61], [-2.97, 0.13, 32.35], [-1.55, 1.01, 30.08]], "relaxed_positions_A": [[-4.14, 0.44, 7.71], [-2.06, 1.59, 7.06], [-2.07, 2.96, 9.15], [-4.14, 4.42, 9.32], [-4.14, 0.05, 11.39], [-2.07, 1.51, 11.29], [-2.07, 2.93, 13.4], [-4.15, 4.4, 13.4], [-4.15, 0.0, 15.47], [-2.07, 1.47, 15.47], [-2.07, 2.93, 17.54], [-4.15, 4.4, 17.54], [-4.15, 0.0, 19.62], [-2.07, 1.47, 19.62], [-2.07, 2.93, 21.69], [-4.15, 4.4, 21.69], [-4.2, 0.0, 23.73], [-2.1, 1.43, 23.75], [-2.21, 2.99, 25.71], [-4.21, 4.55, 25.87], [-3.04, 5.6, 27.89], [-2.52, 2.51, 28.28], [-8.28, 0.44, 7.71], [-6.21, 1.59, 7.06], [-6.21, 2.96, 9.15], [-8.28, 4.42, 9.32], [-8.29, 0.05, 11.39], [-6.21, 1.51, 11.29], [-6.22, 2.93, 13.4], [0.0, 4.4, 13.4], [0.0, 0.0, 15.47], [-6.22, 1.47, 15.47], [-6.22, 2.93, 17.54], [0.0, 4.4, 17.54], [0.0, 0.0, 19.62], [-6.22, 1.47, 19.62], [-6.22, 2.93, 21.69], [0.0, 4.4, 21.69], [-8.24, 0.08, 23.71], [-6.19, 1.54, 23.82], [-6.14, 2.87, 26.03], [-8.27, 4.2, 25.54], [-0.06, 5.09, 27.84], [-6.17, 1.66, 28.29], [-4.36, 2.09, 38.99], [-5.74, 1.12, 36.85], [-4.36, 2.09, 34.58], [-5.72, 1.14, 32.37], [-4.36, 2.08, 30.02], [-7.13, 3.07, 38.99], [-0.22, 2.09, 36.85], [-7.12, 3.07, 34.58], [-0.21, 2.1, 32.36], [-7.09, 3.17, 30.12], [-1.6, 4.04, 38.99], [-2.98, 3.07, 36.85], [-1.6, 4.05, 34.58], [-2.97, 3.05, 32.33], [-1.56, 3.99, 30.08], [-4.36, 5.02, 38.99], [-5.74, 4.05, 36.85], [-4.36, 5.03, 34.58], [-5.76, 4.04, 32.4], [-4.46, 5.0, 30.34], [-7.13, 0.14, 38.99], [-0.22, 5.02, 36.85], [-7.12, 0.14, 34.58], [-0.22, 5.02, 32.37], [-7.11, 0.17, 30.14], [-1.6, 1.11, 38.99], [-2.98, 0.14, 36.85], [-1.6, 1.12, 34.58], [-2.96, 0.12, 32.34], [-1.56, 1.02, 30.08]], "largest_force_eV_per_A": 0.038}, "notes_on_the_results": {"known_limit": "The crystals have begun to react or mix, which the values include, where atoms have lost at least half of their shortest bonds to their own crystal and are bonded to the other: 1 Cd of CdS (from S to Nb). Against measurements of liquid metals on crystals with a gap, this method's works of separation did worse than predicting no change. They are those of ideal, clean faces, and can be many times the measured ones, above all on diamond, SiC and nitrides. Our DFT code often warns that a k-mesh, which is shifted off Γ, lacks the crystal's symmetry. For 107 bulk crystals with that warning, the HSE06 gaps were within 0.1 eV of VASP's. Its effect on the slabs is untested.", "warnings": ["The Fermi level has reached r²SCAN's own conduction band, whose carriers hold it back, so the barriers are less sure. The edges are read just behind the relaxed atoms.", "A negative barrier's size isn't reliable, since the edges were corrected after the charge had settled, and the k-mesh misses the band's extremum. It means that there is little or no barrier, and that the other is about the gap.", "The joined cell has rearranged, moving an atom of S in CdS by 1.2 Å, and another search could end elsewhere."]}, "run_times": ["structure search with the learned potential PET-MAD and D3 (74 atoms): 126 s on 16 vCPUs (AMD EPYC).", "r²SCAN+rVV10 potentials and edges of a bulk crystal in our DFT code (2 atoms): 13 s on 16 vCPUs (Intel Xeon).", "HSE06 band edges of a bulk crystal in our DFT code (2 atoms): 7 s on 16 vCPUs (Intel Xeon).", "r²SCAN+rVV10 relaxation of a slab in our DFT code, 3 runs (30 to 74 atoms): 21 to 254 s each on 16 vCPUs (AMD EPYC).", "r²SCAN+rVV10 single point of a slab in our DFT code, 3 runs (30 to 74 atoms): 24 to 150 s each on 16 vCPUs (AMD EPYC)."]}